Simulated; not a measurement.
{"material": "Fd-3m LiGa(111) on R-3m RbLuO₂(10-14)", "family": "metals on semiconductors and insulators", "design": {"substrate": "RbLuO2", "film": "LiGa", "fit": 1}, "method": "One abrupt interface between two stoichiometric slabs in vacuum, at 0 K, with the film strained to the substrate. Indices are on the axes of each space group's standard setting. Each crystal was relaxed beforehand in r²SCAN+rVV10 in VASP. The learned potential PET-MAD ranked its faces and endings, and with D3 chose the arrangement, and but for magnetic metals and some other magnets set the film's thinning and inner displacements and each slab's far face, which DFT holds as they are. r²SCAN+rVV10 in our DFT code (PAW, 480 eV, dipole correction) relaxed up to 6 Å on each side of the interface, and the same atoms of each slab alone, for up to three pairs of endings. The values are those of the pair with the highest work of separation less the cost of its two cuts, which is the potential's less what the bare slabs gain in DFT. Band edges are those of the unstrained bulk crystals in HSE06, plus any spin–orbit shift from r²SCAN in VASP, lined up by the atoms' potentials in each slab's middle, and followed to the interface along any field there.", "check_against_measurements": {"summary": "The barriers were compared with published measurements on 249 pairs, whatever face was measured and with a pair's two barriers related by its measured gap, and were 0.45 eV off for electrons and 0.53 for holes (root mean square), with the largest misses on wide gaps. Their differences between two substrates under one metal beat predicting none, though for electrons only narrowly without the gaps of over 5 eV, but those between two metals on one substrate didn't: they were 0.44 eV off against 0.38, though 70% of those measured at 0.2 eV or more had the right sign. The works were compared with those of 62 pairs, mostly from liquid drops on ceramics or glass and then raised by 28% (the median by which the solid metals' calculated surface energies exceed their liquids' measured surface tensions), and were 0.76 J/m² too high on average, most of all on nitrides, SiC and diamond, and their differences were worse than predicting none (1.04 against 0.54 J/m²). The dipole is unchecked. Where two metals' barriers were calculated to differ by 0.65 eV or more, the measured difference was typically a third of that, so a ranking of metals is the calculation's, and may not hold in real contacts. The 25 electron barriers that were calculated at 0.6 eV or less, with 1.5 eV or more for holes, were 0.5 eV too low on average. About a fifth of the library was added after this comparison: most of its magnets, ordered alloys and semimetals, every crystal of over 24 atoms, and those with Pr, Nd or a noble gas. Eleven electron barriers with those metals, seven of them Cr's, were then 0.77 eV off, or 0.43 without Cr on BN, which was 2.2 eV too low. Three more were stopped unfinished.", "properties": {"electron barrier": {"bar": "missed, with an error in a change of substrate of 0.63 eV, against a bar of 0.40 and 1.31 for predicting no change", "least_change_taken_as_resolved": "0.65 eV"}, "hole barrier": {"bar": "missed, with an error in a change of substrate of 0.80 eV, against a bar of 0.40 and 1.71 for predicting no change", "least_change_taken_as_resolved": "0.8 eV"}}, "failed": {"a barrier's change between two metals on one substrate": "an error of 0.44 eV, against a bar of 0.40 and 0.38 for predicting no change", "work of separation": "an error in a change of 1.04 J/m², against a bar of 0.45 and 0.54 for predicting no change"}}, "known_limit": "Against measurements of liquid metals on crystals with a gap, this method's works of separation did worse than predicting no change. They are those of ideal, clean faces, and can be many times the measured ones, above all on diamond, SiC and nitrides. Where our DFT code holds a lanthanide's 4f shell in the core, it uses pslibrary's PAW files with an added f projector. That projector was set by agreement with VASP, so a repeat in VASP isn't wholly independent.", "warnings": ["The 4f electrons of Lu are held in the core, as for a trivalent atom, by pslibrary's PAW files with an added f projector that was set by agreement with VASP.", "Nothing tests how far the two crystals would react in time, or whether this interface could be grown. Other faces, endings or oxygen contents can give very different values."], "caution": "Some of these results are doubtful; see the notes after them.", "substrate": {"formula": "RbLuO2", "space_group": "R-3m", "lattice_lengths_A": [3.366, 3.366, 19.334], "face": "(10-14)", "cells_in_the_ending": 1, "outer_planes_before_relaxing": "RbLuO, O at 0.5 Å, RbLuO at 2.7 Å", "on_the_relaxed_bare_face": "each element's outermost atom lies at a depth of 0.0 Å for Rb, 0.3 Å for O and 0.6 Å for Lu", "hse06_gap_eV": 5.17, "r2scan_rvv10_gap_without_spin_orbit_coupling_eV": 4.17, "spin_orbit_coupling_included": true, "bare_ionisation_energy_eV": 4.59, "bare_electron_affinity_eV": -0.58}, "film": {"formula": "LiGa", "space_group": "Fd-3m", "lattice_lengths_A": [6.139, 6.139, 6.139], "face": "(111)", "cells_in_the_ending": 1, "outer_planes_before_relaxing": "Li, Ga at 0.9 Å, Ga at 1.8 Å, Li at 2.7 Å", "on_the_relaxed_bare_face": "each element's outermost atom lies at a depth of 0.0 Å for Li and 1.1 Å for Ga", "note": "The lattice lengths are the unstrained crystal's, and the bare levels the strained film's.", "bare_work_function_eV": 3.18}, "fit": "6 cells of LiGa(111) on 4 of RbLuO₂(10-14), with [1-21] along [20-2-1], in 101.3 Å² and 224 atoms; the film is strained by +3.4% and +0.1% in the plane and −0.1% along its normal", "values": {"electron_barrier_eV": 1.79, "hole_barrier_eV": 3.38, "work_of_separation_J_per_m2": 0.88, "shortest_distance_across_A": 1.83, "interface_dipole_eV": 1.97}, "standard_errors": {}, "definitions": {"electron_barrier_eV": "The substrate's conduction edge less the Fermi level.", "hole_barrier_eV": "The Fermi level less the substrate's valence edge.", "work_of_separation_J_per_m2": "The energy to part the interface into two relaxed slabs, with the film still strained.", "shortest_distance_across_A": "The shortest distance between an atom of the substrate and one of the film.", "interface_dipole_eV": "How far joining raises the film's levels against the substrate's, from where a common vacuum level puts them."}, "search": ["the learned potential PET-MAD, with D3's dispersion, relaxed 32 placings, and has a work of separation of 0.89 J/m² for this one", "RbLuO₂ ends, before relaxing and in one cell of its face, in RbLuO, O at 0.5 Å, RbLuO at 2.7 Å", "LiGa ends, before relaxing and in one cell of its face, in Li, Ga at 0.9 Å, Ga at 1.8 Å, Li at 2.7 Å"], "other_endings": [], "bonding": "shortest distance across 1.83 Å (Li–O, the film's atom first); contacts within 1.17 times their covalent radii and 0.7 Å of both atoms' shortest: Li–O 5.9 per nm² at 1.83–1.97 Å, Ga–Lu 3.0 per nm² at 3.35–3.49 Å, Ga–Rb 4.9 per nm² at 3.42–3.73 Å", "structure": {"cell_A": [[0.0, 7.526, 0.0], [-13.466, 0.0, 0.0], [0.0, 0.0, 48.0]], "symbols": "O Rb Lu O O Rb Lu O O Rb Lu O O Rb Lu O O Rb Lu O O Rb Lu O O Rb Lu O O Rb Lu O O Rb Lu O O Rb Lu O O Rb Lu O O Rb Lu O O Rb Lu O O Rb Lu O O Rb Lu O O Rb Lu O O Rb Lu O O Rb Lu O O Rb Lu O O Rb Lu O O Rb Lu O O Rb Lu O O Rb Lu O O Rb Lu O O Rb Lu O O Rb Lu O O Rb Lu O O Rb Lu O O Rb Lu O O Rb Lu O O Rb Lu O O Rb Lu O Li Ga Ga Li Li Ga Ga Li Li Ga Ga Li Li Ga Ga Li Li Ga Ga Li Li Ga Ga Li Li Ga Ga Li Li Ga Ga Li Li Ga Ga Li Li Ga Ga Li Li Ga Ga Li Li Ga Ga Li Li Ga Ga Li Li Ga Ga Li Li Ga Ga Li Li Ga Ga Li Li Ga Ga Li Li Ga Ga Li Li Ga Ga Li Li Ga Ga Li Li Ga Ga Li Li Ga Ga Li Li Ga Ga Li Li Ga Ga Li", "substrate_atoms": 128, "positions_from_the_learned_potential_A": [[-6.73, 6.82, 7.47], [-8.41, 4.44, 7.14], [-8.42, 0.64, 7.76], [-6.73, 2.18, 7.86], [-8.42, 0.79, 9.89], [-6.73, 5.94, 10.07], [-6.73, 2.3, 10.08], [-8.42, 3.72, 10.36], [-6.73, 2.31, 12.36], [-8.42, 7.52, 12.62], [-8.42, 3.76, 12.62], [-6.73, 5.21, 12.88], [-8.42, 3.81, 14.86], [-6.73, 1.5, 15.12], [-6.73, 5.27, 15.12], [-8.42, 6.72, 15.37], [-6.73, 5.32, 17.35], [-8.42, 3.01, 17.61], [-8.42, 6.77, 17.61], [-6.73, 0.7, 17.87], [-8.42, 6.82, 19.85], [-6.73, 4.51, 20.11], [-6.73, 0.75, 20.11], [-8.42, 2.2, 20.37], [-6.73, 0.79, 22.38], [-8.44, 6.08, 22.7], [-8.43, 2.24, 22.66], [-6.73, 3.69, 22.86], [-8.38, 2.35, 24.99], [-10.15, 0.18, 25.68], [-10.12, 3.85, 25.12], [-8.37, 5.22, 25.36], [-3.37, 6.82, 7.47], [-5.04, 4.44, 7.14], [-5.05, 0.64, 7.76], [-3.37, 2.18, 7.86], [-5.05, 0.79, 9.89], [-3.36, 5.94, 10.07], [-3.37, 2.3, 10.08], [-5.05, 3.72, 10.36], [-3.37, 2.31, 12.36], [-5.05, 7.52, 12.62], [-5.05, 3.76, 12.62], [-3.37, 5.21, 12.88], [-5.05, 3.81, 14.86], [-3.37, 1.5, 15.12], [-3.37, 5.27, 15.12], [-5.05, 6.72, 15.37], [-3.37, 5.32, 17.35], [-5.05, 3.01, 17.61], [-5.05, 6.77, 17.61], [-3.37, 0.7, 17.87], [-5.05, 6.82, 19.85], [-3.37, 4.51, 20.11], [-3.37, 0.75, 20.11], [-5.05, 2.2, 20.37], [-3.37, 0.79, 22.35], [-5.07, 6.05, 22.48], [-5.06, 2.22, 22.6], [-3.36, 3.69, 22.83], [-5.02, 2.31, 24.95], [-6.7, 7.52, 25.25], [-6.66, 3.91, 25.01], [-5.03, 5.26, 24.97], [-0.0, 6.82, 7.47], [-1.68, 4.44, 7.14], [-1.68, 0.64, 7.76], [-13.46, 2.18, 7.86], [-1.68, 0.79, 9.89], [-13.46, 5.94, 10.07], [-0.0, 2.3, 10.08], [-1.68, 3.72, 10.36], [-0.0, 2.31, 12.36], [-1.68, 7.52, 12.62], [-1.68, 3.76, 12.62], [-0.0, 5.21, 12.88], [-1.68, 3.81, 14.86], [-0.0, 1.5, 15.12], [-0.0, 5.27, 15.12], [-1.68, 6.72, 15.37], [0.0, 5.32, 17.35], [-1.68, 3.01, 17.61], [-1.68, 6.77, 17.61], [-0.0, 0.7, 17.87], [-1.68, 6.82, 19.85], [0.0, 4.51, 20.11], [-0.0, 0.75, 20.11], [-1.68, 2.2, 20.37], [-0.0, 0.8, 22.39], [-1.66, 6.06, 22.6], [-1.67, 2.23, 22.62], [-0.03, 3.73, 22.9], [-1.72, 2.32, 24.97], [-3.43, 7.52, 25.04], [-3.41, 3.89, 24.95], [-1.74, 5.26, 25.22], [-10.1, 6.82, 7.47], [-11.78, 4.44, 7.14], [-11.78, 0.64, 7.76], [-10.1, 2.18, 7.86], [-11.78, 0.79, 9.89], [-10.1, 5.94, 10.07], [-10.1, 2.3, 10.08], [-11.78, 3.72, 10.36], [-10.1, 2.31, 12.36], [-11.78, 7.52, 12.62], [-11.78, 3.76, 12.62], [-10.1, 5.21, 12.88], [-11.78, 3.81, 14.86], [-10.1, 1.5, 15.12], [-10.1, 5.27, 15.12], [-11.78, 6.72, 15.37], [-10.1, 5.32, 17.35], [-11.78, 3.01, 17.61], [-11.78, 6.77, 17.61], [-10.1, 0.7, 17.87], [-11.78, 6.82, 19.85], [-10.1, 4.51, 20.11], [-10.1, 0.75, 20.11], [-11.78, 2.2, 20.37], [-10.1, 0.8, 22.39], [-11.76, 6.1, 22.73], [-11.78, 2.25, 22.65], [-10.08, 3.74, 22.92], [-11.8, 2.38, 24.83], [-13.43, 0.11, 25.37], [-0.02, 3.82, 25.09], [-11.82, 5.2, 25.44], [-3.23, 5.39, 40.86], [-5.47, 6.62, 39.85], [-3.23, 0.34, 39.14], [-3.23, 5.34, 38.15], [-5.48, 6.55, 37.19], [-3.23, 0.26, 36.34], [-3.23, 5.27, 35.44], [-5.47, 6.52, 34.56], [-3.22, 0.24, 33.67], [-3.22, 5.26, 32.79], [-5.47, 6.49, 31.87], [-3.22, 0.2, 31.04], [-3.24, 5.23, 29.78], [-5.49, 6.47, 29.05], [-3.19, 0.18, 28.43], [-4.97, 1.96, 26.88], [-7.72, 5.39, 40.86], [-9.96, 6.62, 39.85], [-7.71, 0.34, 39.14], [-7.72, 5.34, 38.15], [-9.97, 6.55, 37.19], [-7.72, 0.26, 36.34], [-7.71, 5.27, 35.44], [-9.96, 6.52, 34.56], [-7.71, 0.24, 33.67], [-7.71, 5.26, 32.79], [-9.95, 6.49, 31.88], [-7.69, 0.25, 31.11], [-7.69, 5.25, 30.01], [-9.96, 6.37, 29.18], [-7.71, 0.23, 28.54], [-8.24, 2.28, 26.88], [-5.47, 1.63, 40.86], [-7.72, 2.85, 39.85], [-5.47, 4.1, 39.14], [-5.48, 1.57, 38.15], [-7.72, 2.79, 37.19], [-5.47, 4.02, 36.34], [-5.47, 1.5, 35.44], [-7.71, 2.75, 34.56], [-5.47, 4.01, 33.67], [-5.47, 1.49, 32.79], [-7.7, 2.76, 31.97], [-5.46, 3.96, 30.93], [-5.44, 1.41, 29.89], [-7.71, 2.7, 29.38], [-5.65, 3.99, 28.26], [-8.22, 5.38, 27.2], [-12.21, 5.39, 40.86], [-0.98, 6.62, 39.85], [-12.2, 0.34, 39.14], [-12.21, 5.34, 38.15], [-0.99, 6.55, 37.19], [-12.2, 0.26, 36.34], [-12.2, 5.27, 35.44], [-0.98, 6.52, 34.56], [-12.2, 0.24, 33.67], [-12.2, 5.26, 32.79], [-0.98, 6.5, 31.93], [-12.22, 0.21, 31.16], [-12.16, 5.13, 30.09], [-0.89, 6.43, 29.27], [-12.19, 0.17, 28.64], [-1.8, 2.04, 26.88], [-9.96, 1.63, 40.86], [-12.2, 2.85, 39.85], [-9.96, 4.1, 39.14], [-9.96, 1.57, 38.15], [-12.21, 2.79, 37.19], [-9.96, 4.02, 36.34], [-9.96, 1.5, 35.44], [-12.2, 2.75, 34.56], [-9.96, 4.01, 33.67], [-9.96, 1.49, 32.79], [-12.2, 2.75, 31.91], [-9.92, 3.92, 31.01], [-9.96, 1.37, 29.89], [-12.16, 2.65, 29.19], [-9.94, 3.77, 28.38], [-11.92, 5.27, 27.3], [-0.98, 1.63, 40.86], [-3.23, 2.85, 39.85], [-0.98, 4.1, 39.14], [-0.99, 1.57, 38.15], [-3.23, 2.79, 37.19], [-0.98, 4.02, 36.34], [-0.98, 1.5, 35.44], [-3.22, 2.75, 34.56], [-0.98, 4.01, 33.67], [-0.98, 1.49, 32.79], [-3.24, 2.75, 31.87], [-1.01, 3.98, 31.02], [-0.97, 1.45, 29.9], [-3.23, 2.71, 29.1], [-0.8, 3.89, 28.42], [-1.92, 5.62, 26.99]], "relaxed_positions_A": [[-6.73, 6.82, 7.47], [-8.41, 4.44, 7.14], [-8.42, 0.64, 7.76], [-6.73, 2.18, 7.86], [-8.42, 0.79, 9.89], [-6.73, 5.94, 10.07], [-6.73, 2.3, 10.08], [-8.42, 3.72, 10.36], [-6.73, 2.31, 12.36], [-8.42, 7.52, 12.62], [-8.42, 3.76, 12.62], [-6.73, 5.21, 12.88], [-8.42, 3.81, 14.86], [-6.73, 1.5, 15.12], [-6.73, 5.27, 15.12], [-8.42, 6.72, 15.37], [-6.73, 5.32, 17.35], [-8.42, 3.01, 17.61], [-8.42, 6.77, 17.61], [-6.73, 0.7, 17.87], [-8.42, 6.82, 19.85], [-6.73, 4.51, 20.11], [-6.73, 0.75, 20.11], [-8.42, 2.2, 20.37], [-6.73, 0.8, 22.34], [-8.44, 6.09, 22.67], [-8.43, 2.23, 22.64], [-6.73, 3.67, 22.83], [-8.39, 2.35, 24.93], [-10.15, 0.15, 25.67], [-10.12, 3.83, 25.05], [-8.38, 5.19, 25.3], [-3.37, 6.82, 7.47], [-5.04, 4.44, 7.14], [-5.05, 0.64, 7.76], [-3.37, 2.18, 7.86], [-5.05, 0.79, 9.89], [-3.36, 5.94, 10.07], [-3.37, 2.3, 10.08], [-5.05, 3.72, 10.36], [-3.37, 2.31, 12.36], [-5.05, 7.52, 12.62], [-5.05, 3.76, 12.62], [-3.37, 5.21, 12.88], [-5.05, 3.81, 14.86], [-3.37, 1.5, 15.12], [-3.37, 5.27, 15.12], [-5.05, 6.72, 15.37], [-3.37, 5.32, 17.35], [-5.05, 3.01, 17.61], [-5.05, 6.77, 17.61], [-3.37, 0.7, 17.87], [-5.05, 6.82, 19.85], [-3.37, 4.51, 20.11], [-3.37, 0.75, 20.11], [-5.05, 2.2, 20.37], [-3.37, 0.81, 22.32], [-5.07, 6.04, 22.46], [-5.06, 2.21, 22.57], [-3.36, 3.67, 22.8], [-5.02, 2.31, 24.9], [-6.68, 7.48, 25.23], [-6.66, 3.88, 24.95], [-5.02, 5.21, 24.92], [-0.0, 6.82, 7.47], [-1.68, 4.44, 7.14], [-1.68, 0.64, 7.76], [-13.46, 2.18, 7.86], [-1.68, 0.79, 9.89], [-13.46, 5.94, 10.07], [-0.0, 2.3, 10.08], [-1.68, 3.72, 10.36], [0.0, 2.31, 12.36], [-1.68, 7.52, 12.62], [-1.68, 3.76, 12.62], [0.0, 5.21, 12.88], [-1.68, 3.81, 14.86], [0.0, 1.5, 15.12], [0.0, 5.27, 15.12], [-1.68, 6.72, 15.37], [0.0, 5.32, 17.35], [-1.68, 3.01, 17.61], [-1.68, 6.77, 17.61], [0.0, 0.7, 17.87], [-1.68, 6.82, 19.85], [0.0, 4.51, 20.11], [0.0, 0.75, 20.11], [-1.68, 2.2, 20.37], [-0.0, 0.81, 22.35], [-1.65, 6.06, 22.58], [-1.67, 2.22, 22.59], [-0.03, 3.71, 22.87], [-1.71, 2.32, 24.91], [-3.42, 7.49, 24.98], [-3.4, 3.87, 24.88], [-1.73, 5.22, 25.18], [-10.1, 6.82, 7.47], [-11.78, 4.44, 7.14], [-11.78, 0.64, 7.76], [-10.1, 2.18, 7.86], [-11.78, 0.79, 9.89], [-10.1, 5.94, 10.07], [-10.1, 2.3, 10.08], [-11.78, 3.72, 10.36], [-10.1, 2.31, 12.36], [-11.78, 7.52, 12.62], [-11.78, 3.76, 12.62], [-10.1, 5.21, 12.88], [-11.78, 3.81, 14.86], [-10.1, 1.5, 15.12], [-10.1, 5.27, 15.12], [-11.78, 6.72, 15.37], [-10.1, 5.32, 17.35], [-11.78, 3.01, 17.61], [-11.78, 6.77, 17.61], [-10.1, 0.7, 17.87], [-11.78, 6.82, 19.85], [-10.1, 4.51, 20.11], [-10.1, 0.75, 20.11], [-11.78, 2.2, 20.37], [-10.1, 0.82, 22.35], [-11.76, 6.11, 22.71], [-11.77, 2.25, 22.62], [-10.08, 3.71, 22.89], [-11.8, 2.38, 24.79], [-13.43, 0.11, 25.38], [-0.01, 3.81, 25.02], [-11.82, 5.17, 25.38], [-3.23, 5.35, 40.94], [-5.48, 6.58, 39.92], [-3.23, 0.3, 39.21], [-3.24, 5.3, 38.22], [-5.48, 6.52, 37.27], [-3.23, 0.22, 36.41], [-3.23, 5.23, 35.52], [-5.47, 6.48, 34.63], [-3.23, 0.2, 33.75], [-3.23, 5.22, 32.87], [-5.47, 6.46, 31.91], [-3.21, 0.18, 31.05], [-3.24, 5.24, 29.84], [-5.49, 6.47, 29.1], [-3.19, 0.19, 28.39], [-4.97, 1.97, 26.84], [-7.72, 5.35, 40.94], [-9.96, 6.58, 39.92], [-7.72, 0.3, 39.21], [-7.72, 5.3, 38.22], [-9.97, 6.52, 37.27], [-7.72, 0.22, 36.41], [-7.72, 5.23, 35.52], [-9.96, 6.48, 34.63], [-7.72, 0.2, 33.75], [-7.72, 5.22, 32.87], [-9.96, 6.45, 31.92], [-7.69, 0.22, 31.12], [-7.68, 5.26, 30.06], [-9.94, 6.37, 29.21], [-7.72, 0.23, 28.5], [-8.27, 2.28, 26.85], [-5.48, 1.59, 40.94], [-7.72, 2.82, 39.92], [-5.47, 4.06, 39.21], [-5.48, 1.53, 38.22], [-7.73, 2.75, 37.27], [-5.48, 3.98, 36.41], [-5.47, 1.46, 35.52], [-7.72, 2.71, 34.63], [-5.47, 3.97, 33.75], [-5.47, 1.46, 32.87], [-7.7, 2.71, 32.02], [-5.46, 3.94, 30.95], [-5.44, 1.41, 29.94], [-7.72, 2.7, 29.43], [-5.66, 3.99, 28.26], [-8.23, 5.36, 27.15], [-12.21, 5.35, 40.94], [-0.99, 6.58, 39.92], [-12.21, 0.3, 39.21], [-12.21, 5.3, 38.22], [-0.99, 6.52, 37.27], [-12.21, 0.22, 36.41], [-12.21, 5.23, 35.52], [-0.98, 6.48, 34.63], [-12.21, 0.2, 33.75], [-12.21, 5.22, 32.87], [-0.99, 6.45, 31.97], [-12.23, 0.19, 31.21], [-12.16, 5.13, 30.13], [-0.9, 6.43, 29.29], [-12.16, 0.13, 28.65], [-1.81, 2.05, 26.82], [-9.97, 1.59, 40.94], [-12.21, 2.82, 39.92], [-9.96, 4.06, 39.21], [-9.97, 1.53, 38.22], [-12.21, 2.75, 37.27], [-9.96, 3.98, 36.41], [-9.96, 1.46, 35.52], [-12.21, 2.71, 34.63], [-9.96, 3.97, 33.75], [-9.96, 1.46, 32.87], [-12.2, 2.71, 31.96], [-9.92, 3.87, 31.04], [-9.95, 1.36, 29.92], [-12.15, 2.64, 29.24], [-9.93, 3.78, 28.4], [-11.91, 5.22, 27.25], [-0.99, 1.59, 40.94], [-3.23, 2.82, 39.92], [-0.99, 4.06, 39.21], [-0.99, 1.53, 38.22], [-3.24, 2.75, 37.27], [-0.99, 3.98, 36.41], [-0.99, 1.46, 35.52], [-3.23, 2.71, 34.63], [-0.98, 3.97, 33.75], [-0.98, 1.46, 32.87], [-3.25, 2.71, 31.92], [-1.02, 3.93, 31.05], [-0.97, 1.44, 29.94], [-3.23, 2.72, 29.15], [-0.81, 3.87, 28.42], [-1.95, 5.57, 26.96]], "largest_force_eV_per_A": 0.035}, "notes_on_the_results": {"warnings": ["The joined cell has rearranged, moving an atom of Li in LiGa by 2.0 Å, and another search could end elsewhere."]}, "run_times": ["structure search with the learned potential PET-MAD and D3 (224 atoms): 369 s on 16 vCPUs (AMD EPYC).", "r²SCAN+rVV10 potentials and edges of a bulk crystal in our DFT code (4 atoms): 2 s on 16 vCPUs (AMD EPYC).", "HSE06 band edges of a bulk crystal in our DFT code (4 atoms): 14 s on 16 vCPUs (AMD EPYC).", "r²SCAN+rVV10 relaxation of a slab in our DFT code, 2 runs (128 to 224 atoms): 462 to 4,768 s each on 16 vCPUs (AMD EPYC).", "r²SCAN+rVV10 single point of a slab in our DFT code (224 atoms): 3,121 s on 60 vCPUs (Intel Xeon).", "r²SCAN+rVV10 single point of a slab in our DFT code (128 atoms): 568 s on 16 vCPUs (AMD EPYC).", "r²SCAN+rVV10 relaxation of a slab in our DFT code (96 atoms): 238 s on 16 vCPUs (Intel Xeon).", "r²SCAN+rVV10 single point of a slab in our DFT code (96 atoms): 106 s on 16 vCPUs (Intel Xeon)."]}